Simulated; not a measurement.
{"material": "P-4m2 CdZnTe₂(100) [zincblende (110)] on Cc Cu₂GeSe₃(010)", "family": "junctions of semiconductors and insulators", "design": {"substrate": "Cu2GeSe3", "film": "CdZnTe2", "fit": 1}, "method": "One abrupt interface between two stoichiometric slabs in vacuum, at 0 K, with the film strained to the substrate. Indices are on the axes of each space group's standard setting. Each crystal was relaxed beforehand in r²SCAN+rVV10 in VASP. The learned potential PET-MAD ranked its faces and endings, and with D3 chose the arrangement, and but for magnetic metals and some other magnets set the film's thinning and inner displacements and each slab's far face, which DFT holds as they are. r²SCAN+rVV10 in our DFT code (PAW, 480 eV, dipole correction) relaxed up to 6 Å on each side of the interface, and the same atoms of each slab alone, for up to three pairs of endings. The values are those of the pair with the highest work of separation less the cost of its two cuts, which is the potential's less what the bare slabs gain in DFT. Band edges are those of the unstrained bulk crystals in HSE06, plus any spin–orbit shift from r²SCAN in VASP, lined up by the atoms' potentials in each slab's middle, and followed to the interface along any field there.", "check_against_measurements": {"summary": "The valence offsets were compared with published measurements on 103 pairs, whatever face was measured, and the conduction offsets on 40, many of them derived from measured gaps. They were 0.91 and 0.93 eV off (root mean square). Half of the valence offsets were within 0.38 eV, but 19 missed by over 1 eV, and the worst by 3.9 eV. Sorted afterwards, those with a face that is said to be made neutral by a partly filled plane, or with a warning of a field, did no better than predicting no change, and those with a gap of over 6 eV were about 1.2 eV off. The work and the dipole are unchecked. About a fifth of the library was added after this comparison: most of its magnets, ordered alloys and semimetals, every crystal of over 24 atoms, and those with Pr, Nd or a noble gas.", "properties": {"valence offset": {"bar": "missed, with a mean error in a change of 0.92 eV, against a bar of 0.35 and 1.76 for predicting no change", "least_change_taken_as_resolved": "0.95 eV"}, "conduction offset": {"bar": "missed, with a mean error in a change of 0.70 eV, against a bar of 0.35 and 1.42 for predicting no change", "least_change_taken_as_resolved": "0.95 eV"}}}, "known_limit": "Our DFT code often warns that a k-mesh, which is shifted off Γ, lacks the crystal's symmetry. For 107 bulk crystals with that warning, the HSE06 gaps were within 0.1 eV of VASP's. Its effect on the slabs is untested.", "warnings": ["Under this face, CdZnTe₂'s ordered cell has planes with unlike shares of Cd and Zn, where a random alloy's are alike. So its bare levels and the values belong to this ordering and ending, and needn't be the alloy's.", "CdZnTe₂ is a small ordered cell, which stands for a crystal whose mixed atoms are usually disordered. Its gap and band edges may differ from a random one's by a few tenths of an eV.", "Nothing tests how far the two crystals would react in time, or whether this interface could be grown. Other faces, endings or oxygen contents can give very different values."], "substrate": {"formula": "Cu2GeSe3", "space_group": "Cc", "lattice_lengths_A": [6.754, 11.783, 6.797], "face": "(010)", "cells_in_the_ending": 1, "outer_planes_before_relaxing": "CuGeSe₂, Cu₂Se₂ at 1.9 Å", "on_the_relaxed_bare_face": "each element's outermost atom lies at a depth of 0.0 Å for Se, 0.8 Å for Ge and 0.8 Å for Cu", "hse06_gap_eV": 0.48, "r2scan_rvv10_gap_without_spin_orbit_coupling_eV": 0.08, "spin_orbit_coupling_included": true, "bare_ionisation_energy_eV": 5.32, "bare_electron_affinity_eV": 4.84}, "film": {"formula": "CdZnTe2", "space_group": "P-4m2", "lattice_lengths_A": [4.431, 4.431, 6.381], "face": "(100)", "cells_in_the_ending": 1, "outer_planes_before_relaxing": "ZnTe, CdTe at 2.2 Å", "on_the_relaxed_bare_face": "each element's outermost atom lies at a depth of 0.0 Å for Te, 0.8 Å for Zn and 2.3 Å for Cd", "note": "The lattice lengths are the unstrained crystal's, and the bare levels the strained film's.", "hse06_gap_eV": 1.53, "r2scan_rvv10_gap_without_spin_orbit_coupling_eV": 1.36, "spin_orbit_coupling_included": true, "bare_ionisation_energy_eV": 5.44, "bare_electron_affinity_eV": 3.91}, "fit": "3 cells of CdZnTe₂(100) on 2 of Cu₂GeSe₃(010), with [011] along [101], in 86.7 Å² and 156 atoms; the film is strained by +1.7% and +0.6% in the plane and −0.7% along its normal", "values": {"valence_offset_eV": -0.6, "conduction_offset_eV": 0.45, "work_of_separation_J_per_m2": 0.35, "shortest_distance_across_A": 2.41, "interface_dipole_eV": -0.48, "alignment": "straddling (type I), with the lower conduction edge in Cu₂GeSe₃ and the higher valence edge in Cu₂GeSe₃"}, "standard_errors": {"work_of_separation_J_per_m2": 0.01, "valence_offset_eV": 0.28, "conduction_offset_eV": 0.28, "interface_dipole_eV": 0.23, "shortest_distance_across_A": 0.09}, "definitions": {"valence_offset_eV": "The film's valence edge less the substrate's.", "conduction_offset_eV": "The film's conduction edge less the substrate's.", "work_of_separation_J_per_m2": "The energy to part the interface into two relaxed slabs, with the film still strained.", "shortest_distance_across_A": "The shortest distance between an atom of the substrate and one of the film.", "interface_dipole_eV": "How far joining raises the film's levels against the substrate's, from where a common vacuum level puts them.", "standard_errors": "Rough allowances for tied endings, a field in a slab, charge in r²SCAN's bands or a semimetal's gap on the k-mesh. They aren't statistical, and leave out the method's own error."}, "search": ["the learned potential PET-MAD, with D3's dispersion, relaxed 32 placings of 2 pairs of endings, and has a work of separation of 0.40 J/m² for this one", "Cu₂GeSe₃ ends, before relaxing and in one cell of its face, in CuGeSe₂, Cu₂Se₂ at 1.9 Å", "CdZnTe₂ ends, before relaxing and in one cell of its face, in ZnTe, CdTe at 2.2 Å", "CdZnTe₂'s indices are on its ordered cell's axes, and its (100) is the (110) face of its parent zincblende"], "other_endings": ["in the same DFT with CdZnTe₂ ending in CdTe, ZnTe at 2.2 Å, which ranks 0.01 J/m² behind: valence offset −0.03 eV, conduction offset +1.02 eV, dipole −0.02 eV and work of separation 0.34 J/m², with a bare ionisation energy of 5.33 eV for CdZnTe₂ and Te–Cu nearest across (its joined cell's furthest atom, of Cd, moved 0.88 Å; less sure, for next to no gap in the joined cell)", "another pair of endings ties with the first, in this ranking or in the potential's alone, so its values could have come first"], "bonding": "shortest distance across 2.41 Å (Zn–Se, the film's atom first); contacts within 1.17 times their covalent radii and 0.7 Å of both atoms' shortest: Zn–Se 2.3 per nm² at 2.41–2.53 Å, Zn–Ge 1.2 per nm² at 2.49 Å, Te–Se 2.3 per nm² at 2.63–2.71 Å, Te–Cu 1.2 per nm² at 2.68 Å, Zn–Cu 2.3 per nm² at 2.84–2.92 Å", "structure": {"cell_A": [[-4.526, 6.421, 0.0], [-8.983, -6.421, 0.0], [0.0, 0.0, 57.6]], "symbols": "Se Se Cu Ge Cu Se Se Cu Ge Cu Se Se Se Se Cu Ge Cu Se Se Cu Ge Cu Se Se Se Se Cu Ge Cu Se Se Cu Ge Cu Se Se Se Se Cu Ge Cu Se Se Cu Ge Cu Se Se Se Se Cu Ge Cu Se Se Cu Ge Cu Se Se Se Se Cu Ge Cu Se Se Cu Ge Cu Se Se Se Se Cu Ge Cu Se Se Cu Ge Cu Se Se Se Se Cu Ge Cu Se Se Cu Ge Cu Se Se Cd Te Zn Te Cd Te Zn Te Cd Te Zn Te Cd Te Zn Te Cd Te Zn Te Cd Te Zn Te Cd Te Zn Te Cd Te Zn Te Cd Te Zn Te Cd Te Zn Te Cd Te Zn Te Cd Te Zn Te Cd Te Zn Te Cd Te Zn Te Cd Te Zn Te", "substrate_atoms": 96, "positions_from_the_learned_potential_A": [[-4.69, 3.98, 6.98], [-2.41, 0.84, 6.88], [-0.51, -0.23, 7.77], [-2.7, 3.0, 7.65], [-3.35, 0.12, 8.97], [-10.21, -2.31, 9.08], [-5.67, 0.87, 9.12], [-7.95, -3.13, 9.05], [-9.09, -6.27, 11.02], [-2.28, 3.2, 11.05], [-4.57, 4.08, 11.04], [-2.38, 0.82, 11.06], [-10.27, -2.38, 13.05], [-5.66, 0.86, 13.05], [-3.39, 0.0, 13.06], [-8.0, -3.07, 13.07], [-0.09, 0.03, 14.96], [-4.59, 4.08, 14.99], [-2.32, 0.86, 15.0], [-2.35, 3.24, 15.03], [-3.51, 0.14, 16.92], [-7.88, -3.21, 16.94], [-10.15, -2.35, 16.95], [-5.77, 0.83, 16.95], [-4.66, 4.04, 18.94], [-2.28, 0.86, 18.94], [-0.01, 0.0, 18.95], [-2.39, 3.35, 18.97], [-3.46, 0.03, 20.86], [-10.19, -2.35, 20.88], [-5.7, 0.86, 20.9], [-7.96, -3.18, 20.92], [-0.13, 0.14, 22.81], [-2.28, 3.21, 22.83], [-4.55, 4.07, 22.84], [-2.4, 0.83, 22.84], [-10.22, -2.36, 24.78], [-5.7, 0.84, 24.87], [-3.44, -0.02, 24.81], [-7.97, -3.05, 24.87], [-0.18, 0.01, 26.65], [-4.48, 4.04, 26.66], [-2.37, 0.84, 26.73], [-11.23, -3.23, 26.74], [-2.9, -0.0, 28.93], [-8.22, -3.27, 28.49], [-10.33, -2.15, 28.67], [-5.41, 0.41, 28.9], [-6.92, -2.44, 6.98], [-9.17, 0.84, 6.88], [-7.26, -0.23, 7.77], [-4.93, -3.42, 7.65], [-10.11, 0.12, 8.97], [-3.46, -2.31, 9.08], [-7.9, -5.55, 9.12], [-5.72, 3.29, 9.05], [-6.86, 0.15, 11.02], [-4.51, -3.22, 11.05], [-6.8, -2.35, 11.04], [-9.14, 0.82, 11.06], [-3.51, -2.38, 13.05], [-7.89, -5.56, 13.05], [-10.15, 0.0, 13.06], [-5.77, 3.35, 13.07], [-6.84, 0.03, 14.96], [-6.81, -2.35, 14.99], [-9.08, 0.86, 15.0], [-4.58, -3.18, 15.03], [-10.26, 0.14, 16.92], [-5.65, 3.21, 16.94], [-3.4, -2.35, 16.95], [-8.0, -5.6, 16.95], [-6.89, -2.38, 18.94], [-9.04, 0.86, 18.94], [-6.77, 0.0, 18.95], [-4.62, -3.07, 18.97], [-10.22, 0.03, 20.86], [-3.44, -2.35, 20.88], [-7.93, -5.56, 20.9], [-5.73, 3.24, 20.92], [-6.88, 0.14, 22.81], [-4.51, -3.21, 22.83], [-6.78, -2.35, 22.84], [-9.15, 0.83, 22.84], [-3.52, -2.4, 24.84], [-7.87, -5.55, 24.83], [-10.13, 0.02, 24.86], [-5.76, 3.33, 24.83], [-6.85, 0.18, 26.91], [-6.83, -2.29, 26.8], [-9.18, 0.76, 26.91], [-4.68, -3.3, 26.73], [-10.3, 0.4, 29.01], [-5.76, 2.51, 27.94], [-7.68, 3.91, 28.42], [-8.19, -5.69, 28.73], [-2.52, -0.83, 50.01], [-4.77, 0.59, 50.72], [-4.78, 1.88, 48.44], [-7.03, 3.35, 48.4], [-2.52, -1.29, 46.2], [-4.78, 0.42, 46.2], [-4.78, 1.91, 44.0], [-7.04, 3.36, 44.0], [-2.52, -1.29, 41.8], [-4.78, 0.42, 41.8], [-4.78, 1.91, 39.6], [-7.04, 3.36, 39.6], [-2.52, -1.29, 37.4], [-4.78, 0.42, 37.4], [-4.8, 1.97, 35.26], [-7.07, 3.41, 35.13], [-2.59, -1.16, 32.98], [-4.79, 0.57, 33.01], [-5.05, 1.94, 30.74], [-7.37, 3.24, 30.96], [-11.53, -0.83, 50.01], [-9.25, -5.83, 50.72], [-9.26, -4.54, 48.44], [-2.53, 3.35, 48.4], [-11.53, -1.29, 46.2], [-9.26, -6.0, 46.2], [-9.26, -4.51, 44.0], [-2.53, 3.36, 44.0], [-11.53, -1.29, 41.8], [-9.26, -6.0, 41.8], [-9.26, -4.51, 39.6], [-2.53, 3.36, 39.6], [-11.53, -1.29, 37.4], [-9.26, -6.0, 37.4], [-9.23, -4.55, 35.2], [-2.51, 3.33, 35.21], [-11.52, -1.43, 32.96], [-9.2, -6.09, 33.0], [-8.91, -4.57, 30.88], [-2.47, 3.11, 30.79], [-7.03, -0.83, 50.01], [-9.28, 0.59, 50.72], [-9.28, 1.88, 48.44], [-7.01, -3.07, 48.4], [-7.03, -1.29, 46.2], [-9.28, 0.42, 46.2], [-9.29, 1.91, 44.0], [-7.01, -3.06, 44.0], [-7.03, -1.29, 41.8], [-9.28, 0.42, 41.8], [-9.29, 1.91, 39.6], [-7.01, -3.06, 39.6], [-7.03, -1.29, 37.4], [-9.28, 0.42, 37.4], [-9.32, 1.94, 35.26], [-7.02, -3.04, 35.2], [-6.98, -1.23, 33.05], [-9.33, 0.32, 33.17], [-9.62, 1.73, 31.02], [-6.93, -2.84, 30.79]], "relaxed_positions_A": [[-4.69, 3.98, 6.98], [-2.41, 0.84, 6.88], [-0.51, -0.23, 7.77], [-2.7, 3.0, 7.65], [-3.35, 0.12, 8.97], [-10.21, -2.31, 9.08], [-5.67, 0.87, 9.12], [-7.95, -3.13, 9.05], [-9.09, -6.27, 11.02], [-2.28, 3.2, 11.05], [-4.57, 4.08, 11.04], [-2.38, 0.82, 11.06], [-10.27, -2.38, 13.05], [-5.66, 0.86, 13.05], [-3.39, 0.0, 13.06], [-8.0, -3.07, 13.07], [-0.09, 0.03, 14.96], [-4.59, 4.08, 14.99], [-2.32, 0.86, 15.0], [-2.35, 3.24, 15.03], [-3.51, 0.14, 16.92], [-7.88, -3.21, 16.94], [-10.15, -2.35, 16.95], [-5.77, 0.83, 16.95], [-4.66, 4.04, 18.94], [-2.28, 0.86, 18.94], [-0.01, 0.0, 18.95], [-2.39, 3.35, 18.97], [-3.46, 0.03, 20.86], [-10.19, -2.35, 20.88], [-5.7, 0.86, 20.9], [-7.96, -3.18, 20.92], [-0.13, 0.14, 22.81], [-2.28, 3.21, 22.83], [-4.55, 4.07, 22.84], [-2.4, 0.83, 22.84], [-10.23, -2.36, 24.78], [-5.7, 0.85, 24.87], [-3.45, -0.01, 24.81], [-7.97, -3.07, 24.86], [-0.19, -0.02, 26.66], [-4.47, 4.03, 26.67], [-2.37, 0.84, 26.75], [-11.19, -3.22, 26.74], [-2.9, -0.01, 28.96], [-8.2, -3.26, 28.47], [-10.3, -2.15, 28.65], [-5.43, 0.39, 28.91], [-6.92, -2.44, 6.98], [-9.17, 0.84, 6.88], [-7.26, -0.23, 7.77], [-4.93, -3.42, 7.65], [-10.11, 0.12, 8.97], [-3.46, -2.31, 9.08], [-7.9, -5.55, 9.12], [-5.72, 3.29, 9.05], [-6.86, 0.15, 11.02], [-4.51, -3.22, 11.05], [-6.8, -2.35, 11.04], [-9.14, 0.82, 11.06], [-3.51, -2.38, 13.05], [-7.89, -5.56, 13.05], [-10.15, 0.0, 13.06], [-5.77, 3.35, 13.07], [-6.84, 0.03, 14.96], [-6.81, -2.35, 14.99], [-9.08, 0.86, 15.0], [-4.58, -3.18, 15.03], [-10.26, 0.14, 16.92], [-5.65, 3.21, 16.94], [-3.4, -2.35, 16.95], [-8.0, -5.6, 16.95], [-6.89, -2.38, 18.94], [-9.04, 0.86, 18.94], [-6.77, 0.0, 18.95], [-4.62, -3.07, 18.97], [-10.22, 0.03, 20.86], [-3.44, -2.35, 20.88], [-7.93, -5.56, 20.9], [-5.73, 3.24, 20.92], [-6.88, 0.14, 22.81], [-4.51, -3.21, 22.83], [-6.78, -2.35, 22.84], [-9.15, 0.83, 22.84], [-3.53, -2.39, 24.86], [-7.87, -5.57, 24.84], [-10.14, 0.02, 24.85], [-5.77, 3.34, 24.84], [-6.84, 0.17, 26.9], [-6.83, -2.29, 26.8], [-9.17, 0.75, 26.9], [-4.67, -3.3, 26.73], [-10.29, 0.37, 29.0], [-5.75, 2.49, 27.94], [-7.67, 3.89, 28.45], [-8.19, -5.69, 28.74], [-2.53, -0.84, 50.02], [-4.78, 0.59, 50.73], [-4.79, 1.88, 48.45], [-7.04, 3.34, 48.41], [-2.53, -1.3, 46.21], [-4.79, 0.42, 46.21], [-4.79, 1.91, 44.01], [-7.05, 3.36, 44.01], [-2.53, -1.3, 41.81], [-4.79, 0.42, 41.81], [-4.79, 1.91, 39.61], [-7.05, 3.36, 39.61], [-2.53, -1.3, 37.41], [-4.79, 0.42, 37.41], [-4.81, 1.97, 35.26], [-7.07, 3.42, 35.14], [-2.61, -1.14, 32.96], [-4.81, 0.58, 33.02], [-5.05, 1.94, 30.72], [-7.38, 3.22, 30.98], [-11.54, -0.84, 50.02], [-9.26, -5.83, 50.73], [-9.27, -4.54, 48.45], [-2.54, 3.34, 48.41], [-11.54, -1.3, 46.21], [-9.27, -6.01, 46.21], [-9.27, -4.51, 44.01], [-2.54, 3.36, 44.01], [-11.54, -1.3, 41.81], [-9.27, -6.01, 41.81], [-9.27, -4.51, 39.61], [-2.54, 3.36, 39.61], [-11.54, -1.3, 37.41], [-9.27, -6.01, 37.41], [-9.24, -4.54, 35.2], [-2.52, 3.33, 35.23], [-11.53, -1.44, 32.96], [-9.21, -6.09, 33.03], [-8.91, -4.57, 30.89], [-2.47, 3.11, 30.81], [-7.04, -0.84, 50.02], [-9.29, 0.59, 50.73], [-9.29, 1.88, 48.45], [-7.02, -3.08, 48.41], [-7.04, -1.3, 46.21], [-9.29, 0.42, 46.21], [-9.3, 1.91, 44.01], [-7.02, -3.06, 44.01], [-7.04, -1.3, 41.81], [-9.29, 0.42, 41.81], [-9.3, 1.91, 39.61], [-7.02, -3.06, 39.61], [-7.04, -1.3, 37.41], [-9.29, 0.42, 37.41], [-9.31, 1.95, 35.26], [-7.03, -3.04, 35.21], [-6.98, -1.23, 33.04], [-9.34, 0.31, 33.19], [-9.64, 1.71, 31.01], [-6.93, -2.84, 30.8]], "largest_force_eV_per_A": 0.044}, "run_times": ["structure search with the learned potential PET-MAD and D3 (156 atoms): 292 s on 16 vCPUs (AMD EPYC).", "r²SCAN+rVV10 potentials and edges of a bulk crystal in our DFT code, 2 runs (4 to 12 atoms): 5 to 21 s each on 16 vCPUs (AMD EPYC).", "HSE06 band edges of a bulk crystal in our DFT code, 2 runs (4 to 12 atoms): 8 to 28 s each on 16 vCPUs (AMD EPYC).", "r²SCAN+rVV10 relaxation of a slab in our DFT code, 5 runs (60 to 156 atoms): 27 to 481 s each on 16 vCPUs (AMD EPYC, Intel Xeon).", "r²SCAN+rVV10 single point of a slab in our DFT code, 5 runs (60 to 156 atoms): 48 to 381 s each on 16 vCPUs (AMD EPYC)."]}